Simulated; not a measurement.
{"formula": "La4SiBi2", "space_group": "I-42d", "property": "orbital make-up of the electronic states", "method": {"name": "r²SCAN+rVV10, with Löwdin's projections of the states", "program": "our DFT code", "known_error": "In our tests on 61 crystals, our DFT code and VASP agreed within 0.05 eV on a centre and 1 point on a share nine times in ten, but another choice of orbitals often changes a share by 10 to 60% of itself, and typically moves a centre by 0.1 eV, or by 0.3 for an early metal's d and 0.7 for a metal's p."}, "notes": ["Our DFT code projects the states on free atoms' orbitals, made orthogonal by Löwdin's method, and our own script averages over energy, so counts and shares are approximate.", "A shell's centre is the mean energy of the middle 80% of its filled states, over all its element's atoms, and its marks are the means around their 10% and 90% points. Its count includes its share of the bonds, so a formally empty shell has one too.", "Energies are from the Fermi level, and states are counted down to −12 eV, or −17 for La 5d, Si 3p, Bi 6s and Bi 6p. A shell may have gaps between its marks, so its centre is a mean and needn't be a level. Weight in a distant band can pull a mark far out, and the centre too.", "Densities of states are of both spins, and are converged to about 5%, except beside narrow peaks and in dips. Those at the Fermi level are averaged over about 0.1 eV, so beside a steep edge they take in its tail.", "The rest of the states lies in shells that aren't named, such as most elements' outer s, or in no orbital, as between the atoms. Most metals' empty p shells aren't projected on, so their neighbours' counts and shares take in part of that weight.", "The d shell of La is wide enough to take in part of the neighbours' states, so its weight in the filled states and at the Fermi level can be too high.", "The f shell of La is empty in the free atom, so its count is mixed in from other states, and its weight in the filled states and at the Fermi level depends much on the projection.", "These states are calculated without spin–orbit coupling, which would split Bi 6p."], "caution": "The crystal's structure or ground state is in some doubt; see the notes after the results.", "values": {"filled_shells": {"La 5d": {"electrons_per_atom": 2.1, "centre_eV": -1.97, "lower_mark_eV": null, "upper_mark_eV": -0.3}, "La 4f": {"electrons_per_atom": 0.1, "centre_eV": -1.47, "lower_mark_eV": -3.6, "upper_mark_eV": -0.2}, "Si 3p": {"electrons_per_atom": 3.0, "centre_eV": -1.6, "lower_mark_eV": -2.7, "upper_mark_eV": -1.1}, "Bi 6s": {"electrons_per_atom": 1.6, "centre_eV": -10.84, "lower_mark_eV": -11.0, "upper_mark_eV": -10.6}, "Bi 6p": {"electrons_per_atom": 3.6, "centre_eV": -2.42, "lower_mark_eV": -3.4, "upper_mark_eV": -1.3}}, "states_at_the_fermi_level_per_eV_per_atom": 0.66, "mean_states_per_eV_per_atom_in_ranges_from_the_fermi_level": {"−1.5 to 0 eV": 0.57, "−0.3 to 0 eV": 0.53, "0 to 0.3 eV": 0.86, "0 to 1.5 eV": 1.14}, "shares_at_the_fermi_level_percent": {"La 5d": 81, "La 4f": 7, "Bi 6p": 4, "Si 3p": 2, "the rest": 5}, "states_at_the_fermi_level_per_eV_per_atom_of_its_element": {"La 5d": 0.94, "La 4f": 0.08, "Si 3p": 0.12, "Bi 6s": 0.006, "Bi 6p": 0.1}}, "structure": {"cell": {"a": 9.6, "c": 9.815}, "sites": [["La", "16e", 0.0685, 0.1952, 0.2941], ["Si", "4a", 0, 0, 0], ["Bi", "8d", 0.3878, 0.25, 0.125]], "relaxed_in": "r²SCAN+rVV10", "starting_structure": "a guess, made by putting other elements into a structure that a learned potential had relaxed, and scaling its cell"}, "ground_state": {"method": "r²SCAN+rVV10", "program": "our DFT code", "energy_above_hull_meV_per_atom": 19, "magnetic_order": "ferromagnetic"}, "notes_on_the_results": {"notes": ["Part of La 5d lies far down, among the s bands, which pull its lower mark down to −6.0 eV, so that isn't given as a value.", "Within 1.5 eV of the Fermi level the density of states, per eV and atom and averaged over about 0.1 eV, is highest (2.73) at the upper end of that range. Within 1.5 eV of the Fermi level it is lowest (0.041) at −0.75 eV.", "The remaining notes are on the crystal's structure and ground state.", "DFT often gives a metal weak moments that the real one lacks, so this one's may not be real."]}, "run_times": {"this_property": ["Our DFT code, r²SCAN+rVV10 single point with density of states (14 atoms, 6×6×6 k-mesh, 10×10×10 k-mesh for the density of states, spin-polarised): 3.8 min on 16 vCPUs (AMD EPYC)."]}}